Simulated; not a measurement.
{"series": "Wet etching by HF with HCl, with 3 further water molecules: Si(OH)–NHSiH₃, with OH or NHSiH₃ on the centre", "what_changes": "the number of NHSiH₃ groups on the centre", "about": "These values are gathered from the members' own records, and the series may have further members that aren't given here. A pair of members is compared in the methods that have both. The methods disagree on it if two put it in opposite orders, each by more than any stated margin, and it's otherwise too close to tell if one is within that margin. Signs are counted likewise. A percentage is null where the mean size is within the margin. Agreement between methods doesn't show that they're right.", "quantities": [{"quantity": "the free-energy barrier at 25 °C, in kJ/mol, as the largest rise from the separate reactants, their complex or an intermediate", "methods_and_checks": ["Each cluster is a free molecule, whose name gives the bond that breaks after a dash, or as atoms 1 and 2 of its SMILES, and one step's rate isn't a film's etch rate. The functionals' values are def2-TZVPD single points by PySCF 2.15.1, in SMD water unless another continuum is named, on B3LYP-D4's structures, which a learned potential proposed, and with B3LYP-D4's vibrations. Any CCSD(T) is Psi4 1.11's DLPNO, with MP2's correction to the basis limit and ωB97M-V's solvation. The separate reactants are the cluster alone, and the etchant with its waters, each at 1 mol/L but for water, which is pure. Every method's barrier is along the path whose top is the lowest found by ωB97M-V, though it may start from a minimum beside that path, and every method's highest free energy is on that same path, which needn't be the lowest by the other methods. These calculations missed their check against measurements. ωB97M-V's barriers are 13 kJ/mol (17%) off on average for molecules in water, and order 49 of 53 clearly different pairs rightly, but its differences are about as far off as the measured ones are large. Against films' etch rates it's 27 kJ/mol (30%) off for Si, Ge and their compounds, and 44 (54%) too low for metals' oxides. It orders only 24 of 35 clear pairs of films rightly, and wrongly makes nitride faster than silica in dilute HF, and Ge slower than Si in H₂O₂.", "The etchant's parts start together, and the cost of bringing them together from a dilute bath is left out."], "members": [{"member": "Si(OH)₃–NHSiH₃", "note": "Associative. Its zero leaves out the coming together of Cl⁻, H₃O⁺ and HF from a dilute bath, whose free energy is +45 kJ/mol by ωB97M-V at 1 mol/L, from three waters round each.", "ωB97M-V": 21.1, "PBE0-D3(BJ)": 27.1, "r²SCAN-D4": 21.7, "LC-ωPBE-D3(BJ)": 26.5, "ωB97M-V in C-PCM": 20.2}, {"member": "Si(NHSiH₃)(OH)₂–NHSiH₃", "note": "Associative. Its zero leaves out the coming together of Cl⁻, H₃O⁺ and HF from a dilute bath, whose free energy is +45 kJ/mol by ωB97M-V at 1 mol/L, from three waters round each.", "ωB97M-V": 22.8, "PBE0-D3(BJ)": 31.5, "r²SCAN-D4": 25.1, "LC-ωPBE-D3(BJ)": 24.8, "ωB97M-V in C-PCM": 27.6}, {"member": "Si(NHSiH₃)₂(OH)–NHSiH₃", "note": "Associative. Its zero leaves out the coming together of Cl⁻, H₃O⁺ and HF from a dilute bath, whose free energy is +45 kJ/mol by ωB97M-V at 1 mol/L, from three waters round each.", "ωB97M-V": 27.4, "PBE0-D3(BJ)": 40.3, "r²SCAN-D4": 31.7, "LC-ωPBE-D3(BJ)": 32.4}]}, {"quantity": "the path's highest free energy above the separate reactants at 25 °C, in kJ/mol", "methods_and_checks": ["Each cluster is a free molecule, whose name gives the bond that breaks after a dash, or as atoms 1 and 2 of its SMILES, and one step's rate isn't a film's etch rate. The functionals' values are def2-TZVPD single points by PySCF 2.15.1, in SMD water unless another continuum is named, on B3LYP-D4's structures, which a learned potential proposed, and with B3LYP-D4's vibrations. Any CCSD(T) is Psi4 1.11's DLPNO, with MP2's correction to the basis limit and ωB97M-V's solvation. The separate reactants are the cluster alone, and the etchant with its waters, each at 1 mol/L but for water, which is pure. Every method's barrier is along the path whose top is the lowest found by ωB97M-V, though it may start from a minimum beside that path, and every method's highest free energy is on that same path, which needn't be the lowest by the other methods. These calculations missed their check against measurements. ωB97M-V's barriers are 13 kJ/mol (17%) off on average for molecules in water, and order 49 of 53 clearly different pairs rightly, but its differences are about as far off as the measured ones are large. Against films' etch rates it's 27 kJ/mol (30%) off for Si, Ge and their compounds, and 44 (54%) too low for metals' oxides. It orders only 24 of 35 clear pairs of films rightly, and wrongly makes nitride faster than silica in dilute HF, and Ge slower than Si in H₂O₂.", "The etchant's parts start together, and the cost of bringing them together from a dilute bath is left out."], "members": [{"member": "Si(OH)₃–NHSiH₃", "ωB97M-V": 21.1, "PBE0-D3(BJ)": 26.4, "r²SCAN-D4": 21.7, "LC-ωPBE-D3(BJ)": 26.5, "ωB97M-V in C-PCM": 16.9}, {"member": "Si(NHSiH₃)(OH)₂–NHSiH₃", "ωB97M-V": 22.0, "PBE0-D3(BJ)": 28.4, "r²SCAN-D4": 25.1, "LC-ωPBE-D3(BJ)": 24.8, "ωB97M-V in C-PCM": 20.7}, {"member": "Si(NHSiH₃)₂(OH)–NHSiH₃", "ωB97M-V": 24.7, "PBE0-D3(BJ)": 36.4, "r²SCAN-D4": 30.5, "LC-ωPBE-D3(BJ)": 30.9}]}]}